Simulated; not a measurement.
{"formula": "KLiS2O7", "space_group": "P-1", "property": "effective masses", "method": {"name": "r²SCAN without spin–orbit coupling or phonons, as the bare bands' conductivity masses, averaged over each edge's carriers at 300 K", "program": "The DFT code and BoltzTraP2 26.3.1", "known_error": "We have no test on bands as narrow as its holes', whose masses depend strongly on the functional, and whose real carriers often hop as small polarons, while in our tests the electrons' masses of 12 semiconductors were 8% off HSE06's."}, "notes": ["A carrier's mass is the harmonic mean over directions.", "The distance to the next band is the least at one k-point, among the states within 0.1 eV of the edge.", "Values are capped at 50 mₑ. A heavier mass is only rough, and the interpolation's noise can make it far too light.", "The remaining notes are on the crystal's structure and ground state.", "The gap in r²SCAN is typically 20 to 30% too narrow, by our tests."], "values": {"electron_mass_mₑ": 0.63, "electron_masses_by_direction_mₑ": {"at 4° from the normal to the ab plane": 0.51, "at 3° from b": 0.71, "at 2° from the normal to the bc plane": 0.73}, "electron_density_of_states_mass_mₑ": 0.63, "effective_density_of_conduction_states_at_300_K_per_cm3": 1.3e+19, "conduction_bottom_at": "Γ", "distance_to_the_next_conduction_band_eV": 0.97, "hole_mass_mₑ": 9.2, "hole_masses_by_direction_mₑ": {"at 4° from the normal to the bc plane": 3.6, "at 2° from b": 24, "normal to the ab plane": "over 50"}, "hole_density_of_states_mass_mₑ": 11, "effective_density_of_valence_states_at_300_K_per_cm3": 9.7e+20, "valence_top_at": "Γ", "distance_to_the_next_valence_band_eV": 0.03}, "structure": {"cell": {"a": 5.34, "b": 7.384, "c": 7.488, "alpha": 102.68, "beta": 92.04, "gamma": 95.51}, "sites": [["K", "2i", 0.1938, 0.2847, 0.4301], ["Li", "2i", 0.1833, 0.1069, 0.894], ["S", "2i", 0.2997, 0.6988, 0.9014], ["S", "2i", 0.3097, 0.7834, 0.2934], ["O", "2i", 0.0979, 0.8939, 0.2978], ["O", "2i", 0.1223, 0.8393, 0.9075], ["O", "2i", 0.2257, 0.528, 0.7693], ["O", "2i", 0.2727, 0.6317, 0.0951], ["O", "2i", 0.2975, 0.6626, 0.4212], ["O", "2i", 0.4395, 0.2254, 0.0984], ["O", "2i", 0.4467, 0.1111, 0.7054]], "relaxed_in": "r²SCAN", "starting_structure": "a guess, made by putting other elements into another crystal's structure, and relaxing or resizing it with learned potentials"}, "ground_state": {"method": "r²SCAN", "program": "dft", "energy_above_hull_meV_per_atom": 0, "magnetic_order": "none"}, "notes_on_the_results": {"notes": ["Holes, whose edge lies at Γ: 3.59 mₑ at 4° from the normal to the bc plane, 23.9 at 2° from b and 140 normal to the ab plane, with a harmonic mean of 9.17. Their density-of-states mass, with all bands and valleys, is 11.4 mₑ. At the edge's own wavevector, the next band lies 0.09 eV lower. Among the states within 0.1 eV of the edge, that vertical distance falls to about 0.03 eV."]}, "run_times": {"this_property": ["r²SCAN single point with band energies, 5 runs (22 atoms, 36 k-points): from 11 s (bands at 100 k-points) to 17 s (bands at 320 k-points) on 16 vCPUs (Intel Xeon), summing to 72 s.", "BoltzTraP2, band interpolation and Boltzmann transport (22 atoms, 5 bands, 626 irreducible k-points): 8 s on 4 vCPUs (AMD EPYC).", "Together these used 20 vCPU-minutes."]}}